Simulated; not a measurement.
{"material": "Pnnm NiSb₂(010) on I4₁/a SrMoO₄(001)", "family": "metals on semiconductors and insulators", "design": {"substrate": "SrMoO4", "film": "NiSb2", "fit": 1}, "method": "One abrupt interface between two stoichiometric slabs in vacuum, at 0 K, with the film strained to the substrate. Indices are on the axes of each space group's standard setting. Each crystal was relaxed beforehand in r²SCAN+rVV10 in VASP. The learned potential PET-MAD ranked its faces and endings, and with D3 chose the arrangement, and but for magnetic metals and some other magnets set the film's thinning and inner displacements and each slab's far face, which DFT holds as they are. r²SCAN+rVV10 in our DFT code (PAW, 480 eV, dipole correction) relaxed up to 6 Å on each side of the interface, and the same atoms of each slab alone, for up to three pairs of endings. The values are those of the pair with the highest work of separation less the cost of its two cuts, which is the potential's less what the bare slabs gain in DFT. Band edges are those of the unstrained bulk crystals in HSE06, plus any spin–orbit shift from r²SCAN in VASP, lined up by the atoms' potentials in each slab's middle, and followed to the interface along any field there.", "check_against_measurements": {"summary": "The barriers were compared with published measurements on 249 pairs, whatever face was measured and with a pair's two barriers related by its measured gap, and were 0.45 eV off for electrons and 0.53 for holes (root mean square), with the largest misses on wide gaps. Their differences between two substrates under one metal beat predicting none, though for electrons only narrowly without the gaps of over 5 eV, but those between two metals on one substrate didn't: they were 0.44 eV off against 0.38, though 70% of those measured at 0.2 eV or more had the right sign. The works were compared with those of 62 pairs, mostly from liquid drops on ceramics or glass and then raised by 28% (the median by which the solid metals' calculated surface energies exceed their liquids' measured surface tensions), and were 0.76 J/m² too high on average, most of all on nitrides, SiC and diamond, and their differences were worse than predicting none (1.04 against 0.54 J/m²). The dipole is unchecked. Where two metals' barriers were calculated to differ by 0.65 eV or more, the measured difference was typically a third of that, so a ranking of metals is the calculation's, and may not hold in real contacts. The 25 electron barriers that were calculated at 0.6 eV or less, with 1.5 eV or more for holes, were 0.5 eV too low on average. About a fifth of the library was added after this comparison: most of its magnets, ordered alloys and semimetals, every crystal of over 24 atoms, and those with Pr, Nd or a noble gas. Eleven electron barriers with those metals, seven of them Cr's, were then 0.77 eV off, or 0.43 without Cr on BN, which was 2.2 eV too low. Three more were stopped unfinished.", "properties": {"electron barrier": {"bar": "missed, with an error in a change of substrate of 0.63 eV, against a bar of 0.40 and 1.31 for predicting no change", "least_change_taken_as_resolved": "0.65 eV"}, "hole barrier": {"bar": "missed, with an error in a change of substrate of 0.80 eV, against a bar of 0.40 and 1.71 for predicting no change", "least_change_taken_as_resolved": "0.8 eV"}}, "failed": {"a barrier's change between two metals on one substrate": "an error of 0.44 eV, against a bar of 0.40 and 0.38 for predicting no change", "work of separation": "an error in a change of 1.04 J/m², against a bar of 0.45 and 0.54 for predicting no change"}}, "known_limit": "Against measurements of liquid metals on crystals with a gap, this method's works of separation did worse than predicting no change. They are those of ideal, clean faces, and can be many times the measured ones, above all on diamond, SiC and nitrides. Our DFT code often warns that a k-mesh, which is shifted off Γ, lacks the crystal's symmetry. For 107 bulk crystals with that warning, the HSE06 gaps were within 0.1 eV of VASP's. Its effect on the slabs is untested.", "warnings": ["Nothing tests how far the two crystals would react in time, or whether this interface could be grown. Other faces, endings or oxygen contents can give very different values."], "substrate": {"formula": "SrMoO4", "space_group": "I4_1/a", "lattice_lengths_A": [5.392, 5.392, 11.893], "face": "(001)", "cells_in_the_ending": 1, "outer_planes_before_relaxing": "O₂, SrMo at 1.0 Å, O₂ at 2.0 Å, O₂ at 3.0 Å", "on_the_relaxed_bare_face": "each element's outermost atom lies at a depth of 0.0 Å for O, 1.0 Å for Sr and 1.0 Å for Mo", "hse06_gap_eV": 5.18, "r2scan_rvv10_gap_without_spin_orbit_coupling_eV": 4.1, "spin_orbit_coupling_included": true, "bare_ionisation_energy_eV": 8.21, "bare_electron_affinity_eV": 3.02}, "film": {"formula": "NiSb2", "space_group": "Pnnm", "lattice_lengths_A": [5.172, 6.294, 3.848], "face": "(010)", "cells_in_the_ending": 1, "outer_planes_before_relaxing": "Sb, Ni at 0.9 Å, Sb at 1.8 Å", "on_the_relaxed_bare_face": "each element's outermost atom lies at a depth of 0.0 Å for Sb and 1.1 Å for Ni", "note": "The lattice lengths are the unstrained crystal's, and the bare levels the strained film's.", "bare_work_function_eV": 4.78}, "fit": "6 cells of NiSb₂(010) on 4 of SrMoO₄(001), with [001] along [110], in 116.3 Å² and 240 atoms; the film is strained by −0.9% and −1.7% in the plane and +1.2% along its normal", "values": {"electron_barrier_eV": 1.67, "hole_barrier_eV": 3.51, "work_of_separation_J_per_m2": 0.29, "shortest_distance_across_A": 2.81, "interface_dipole_eV": 0.09}, "standard_errors": {}, "definitions": {"electron_barrier_eV": "The substrate's conduction edge less the Fermi level.", "hole_barrier_eV": "The Fermi level less the substrate's valence edge.", "work_of_separation_J_per_m2": "The energy to part the interface into two relaxed slabs, with the film still strained.", "shortest_distance_across_A": "The shortest distance between an atom of the substrate and one of the film.", "interface_dipole_eV": "How far joining raises the film's levels against the substrate's, from where a common vacuum level puts them."}, "search": ["the learned potential PET-MAD, with D3's dispersion, relaxed 32 placings, and has a work of separation of 0.33 J/m² for this one", "SrMoO₄ ends, before relaxing and in one cell of its face, in O₂, SrMo at 1.0 Å, O₂ at 2.0 Å, O₂ at 3.0 Å", "NiSb₂ ends, before relaxing and in one cell of its face, in Sb, Ni at 0.9 Å, Sb at 1.8 Å"], "other_endings": [], "bonding": "shortest distance across 2.81 Å (Sb–O, the film's atom first); contacts within 1.17 times their covalent radii and 0.7 Å of both atoms' shortest: Sb–Sr 2.6 per nm² at 3.55–3.66 Å", "structure": {"cell_A": [[5.392, 5.392, 0.0], [-10.783, 10.783, 0.0], [0.0, 0.0, 48.0]], "symbols": "O O Sr Mo O O O O Sr Mo O O O O Sr Mo O O O O Sr Mo O O O O Sr Mo O O O O Sr Mo O O O O Sr Mo O O O O Sr Mo O O O O Sr Mo O O O O Sr Mo O O O O Sr Mo O O O O Sr Mo O O O O Sr Mo O O O O Sr Mo O O O O Sr Mo O O O O Sr Mo O O O O Sr Mo O O O O Sr Mo O O O O Sr Mo O O O O Sr Mo O O O O Sr Mo O O O O Sr Mo O O O O Sr Mo O O O O Sr Mo O O O O Sr Mo O O O O Sr Mo O O O O Sr Mo O O O O Sr Mo O O Sb Ni Sb Sb Ni Sb Sb Ni Sb Sb Ni Sb Sb Ni Sb Sb Ni Sb Sb Ni Sb Sb Ni Sb Sb Ni Sb Sb Ni Sb Sb Ni Sb Sb Ni Sb Sb Ni Sb Sb Ni Sb Sb Ni Sb Sb Ni Sb Sb Ni Sb Sb Ni Sb Sb Ni Sb Sb Ni Sb Sb Ni Sb Sb Ni Sb Sb Ni Sb Sb Ni Sb", "substrate_atoms": 168, "positions_from_the_learned_potential_A": [[-4.56, 9.61, 7.25], [-0.84, 6.58, 7.25], [-2.7, 8.09, 8.22], [-0.0, 10.79, 8.24], [-1.29, 9.93, 9.16], [-4.1, 6.24, 9.16], [-4.12, 8.88, 10.18], [-1.27, 7.3, 10.18], [-2.7, 10.78, 11.15], [-0.0, 8.09, 11.14], [-0.76, 9.35, 12.13], [-4.63, 6.83, 12.13], [-1.93, 6.82, 13.15], [-3.46, 9.36, 13.15], [-0.0, 10.78, 14.13], [-2.7, 8.09, 14.13], [-3.97, 7.33, 15.11], [-1.42, 8.85, 15.11], [-1.42, 6.15, 16.12], [-3.97, 10.02, 16.12], [-0.0, 8.09, 17.1], [-2.7, 10.78, 17.1], [-3.46, 6.66, 18.08], [-1.93, 9.51, 18.08], [-4.63, 9.51, 19.1], [-0.76, 6.66, 19.1], [-2.7, 8.09, 20.08], [-0.0, 10.78, 20.08], [-1.27, 10.02, 21.06], [-4.12, 6.15, 21.06], [-4.11, 8.84, 22.14], [-1.24, 7.32, 22.09], [-2.72, 10.79, 23.07], [0.0, 8.1, 23.08], [-0.81, 9.37, 24.03], [-4.6, 6.83, 24.09], [-1.83, 6.79, 24.96], [-3.5, 9.38, 25.2], [-0.03, 10.75, 26.01], [-2.64, 8.01, 25.98], [-3.77, 7.1, 27.0], [-1.38, 8.72, 26.97], [-4.56, 15.0, 7.25], [-6.23, 6.58, 7.25], [-2.7, 13.48, 8.22], [-5.4, 10.79, 8.24], [-6.68, 9.93, 9.16], [-4.1, 11.63, 9.16], [-4.12, 14.27, 10.18], [-6.66, 7.3, 10.18], [-8.09, 10.78, 11.15], [-5.39, 8.09, 11.14], [-6.15, 9.35, 12.13], [-4.63, 12.22, 12.13], [-1.93, 12.21, 13.15], [-8.85, 9.36, 13.15], [-5.39, 10.78, 14.13], [-2.7, 13.48, 14.13], [-3.97, 12.72, 15.11], [-6.82, 8.85, 15.11], [-1.42, 11.54, 16.12], [-9.36, 10.02, 16.12], [-5.39, 8.09, 17.1], [-8.09, 10.78, 17.1], [-3.46, 12.06, 18.08], [-7.33, 9.51, 18.08], [-4.63, 14.9, 19.1], [-6.15, 6.66, 19.1], [-2.7, 13.48, 20.08], [-5.39, 10.78, 20.08], [-6.66, 10.02, 21.06], [-4.12, 11.54, 21.06], [-4.12, 14.22, 22.13], [-6.66, 7.34, 22.14], [-8.08, 10.77, 23.05], [-5.39, 8.09, 23.11], [-6.15, 9.37, 24.08], [-4.62, 12.2, 24.08], [-1.87, 12.19, 25.1], [-8.91, 9.38, 25.11], [-5.42, 10.79, 26.07], [-2.7, 13.48, 26.03], [-3.9, 12.66, 27.03], [-6.9, 8.9, 27.03], [0.83, 4.21, 7.25], [-6.23, 11.97, 7.25], [2.69, 2.7, 8.22], [5.39, 5.39, 8.24], [4.1, 4.54, 9.16], [-9.5, 11.63, 9.16], [1.27, 3.49, 10.18], [-6.66, 12.69, 10.18], [2.69, 5.39, 11.15], [-5.39, 13.48, 11.14], [-6.15, 14.74, 12.13], [0.76, 1.44, 12.13], [-7.33, 12.21, 13.15], [1.93, 3.97, 13.15], [5.39, 5.39, 14.13], [2.7, 2.7, 14.13], [1.42, 1.93, 15.11], [-6.82, 14.24, 15.11], [-6.82, 11.54, 16.12], [1.42, 4.63, 16.12], [-5.39, 13.48, 17.1], [2.7, 5.39, 17.1], [-8.85, 12.06, 18.08], [3.46, 4.12, 18.08], [0.76, 4.12, 19.1], [-6.15, 12.06, 19.1], [2.7, 2.7, 20.08], [5.39, 5.39, 20.08], [4.12, 4.63, 21.06], [-9.51, 11.54, 21.06], [1.24, 3.47, 22.05], [-6.66, 12.72, 22.11], [2.7, 5.39, 22.98], [-5.39, 13.47, 23.09], [-6.19, 14.74, 24.06], [0.81, 1.43, 24.01], [-7.27, 12.19, 25.11], [1.8, 3.99, 24.88], [0.03, 0.05, 25.97], [2.65, 2.77, 25.89], [1.41, 2.06, 26.91], [-7.02, 14.48, 26.87], [0.83, 9.61, 7.25], [-0.84, 1.18, 7.25], [2.69, 8.09, 8.22], [-0.0, 5.39, 8.24], [-1.29, 4.54, 9.16], [1.29, 6.24, 9.16], [1.27, 8.88, 10.18], [-1.27, 1.9, 10.18], [-2.7, 5.39, 11.15], [-0.0, 2.7, 11.14], [-0.76, 3.95, 12.13], [0.76, 6.83, 12.13], [3.46, 6.82, 13.15], [-3.46, 3.97, 13.15], [-0.0, 5.39, 14.13], [2.7, 8.09, 14.13], [1.42, 7.33, 15.11], [-1.42, 3.46, 15.11], [3.97, 6.15, 16.12], [-3.97, 4.63, 16.12], [-0.0, 2.7, 17.1], [-2.7, 5.39, 17.1], [1.93, 6.66, 18.08], [-1.93, 4.12, 18.08], [0.76, 9.51, 19.1], [-0.76, 1.27, 19.1], [2.7, 8.09, 20.08], [-0.0, 5.39, 20.08], [-1.27, 4.63, 21.06], [1.27, 6.15, 21.06], [1.26, 8.86, 22.09], [-1.24, 1.92, 22.05], [-2.71, 5.4, 23.01], [-0.0, 2.7, 23.04], [-0.85, 3.93, 24.02], [0.84, 6.87, 24.07], [3.53, 6.75, 24.95], [-3.54, 4.01, 25.03], [0.02, 5.38, 25.91], [-2.65, 2.68, 25.85], [1.63, 7.28, 27.01], [-1.42, 3.43, 26.82], [-4.69, 11.66, 40.75], [-4.17, 13.83, 39.6], [-6.62, 13.59, 39.05], [-3.35, 13.02, 37.45], [-7.29, 14.26, 36.59], [-4.93, 14.6, 35.7], [-4.48, 11.46, 34.33], [-4.14, 13.82, 33.43], [-6.49, 13.46, 32.57], [-3.44, 13.15, 31.0], [-7.29, 14.23, 30.4], [-5.09, 14.78, 29.29], [-1.09, 8.06, 40.75], [-0.58, 10.24, 39.6], [-3.03, 10.0, 39.05], [0.25, 9.43, 37.45], [-3.7, 10.67, 36.59], [-1.34, 11.01, 35.7], [-0.89, 7.87, 34.32], [-0.55, 10.23, 33.43], [-2.9, 9.88, 32.56], [0.1, 9.6, 30.98], [-3.68, 10.73, 30.42], [-1.52, 11.24, 29.25], [2.5, 4.47, 40.75], [3.02, 6.64, 39.6], [0.57, 6.4, 39.05], [3.84, 5.83, 37.45], [-0.1, 7.08, 36.59], [2.26, 7.41, 35.7], [2.7, 4.26, 34.32], [3.06, 6.61, 33.42], [0.7, 6.28, 32.57], [3.82, 5.86, 30.99], [-0.16, 7.14, 30.47], [2.02, 7.6, 29.44], [-7.38, 8.96, 40.75], [-6.87, 11.14, 39.6], [-9.32, 10.9, 39.05], [-6.05, 10.32, 37.45], [-9.99, 11.57, 36.59], [-7.63, 11.91, 35.7], [-7.18, 8.76, 34.33], [-6.82, 11.11, 33.44], [-9.17, 10.78, 32.56], [-6.12, 10.44, 31.02], [-9.95, 11.59, 30.4], [-7.74, 12.03, 29.24], [-3.79, 5.37, 40.75], [-3.27, 7.54, 39.6], [-5.72, 7.3, 39.05], [-2.45, 6.73, 37.45], [-6.39, 7.97, 36.59], [-4.04, 8.31, 35.7], [-3.58, 5.16, 34.31], [-3.25, 7.52, 33.43], [-5.6, 7.18, 32.57], [-2.58, 6.86, 30.97], [-6.42, 8.0, 30.44], [-4.27, 8.57, 29.33], [-0.19, 1.77, 40.75], [0.32, 3.95, 39.6], [-2.13, 3.71, 39.05], [1.14, 3.14, 37.45], [-2.8, 4.38, 36.59], [-0.44, 4.72, 35.7], [0.01, 1.57, 34.32], [0.35, 3.92, 33.41], [-2.0, 3.57, 32.54], [1.05, 3.24, 30.96], [-2.83, 4.43, 30.41], [-0.63, 4.96, 29.34]], "relaxed_positions_A": [[-4.56, 9.61, 7.25], [-0.84, 6.58, 7.25], [-2.7, 8.09, 8.22], [-0.0, 10.79, 8.24], [-1.29, 9.93, 9.16], [-4.1, 6.24, 9.16], [-4.12, 8.88, 10.18], [-1.27, 7.3, 10.18], [-2.7, 10.78, 11.15], [-0.0, 8.09, 11.14], [-0.76, 9.35, 12.13], [-4.63, 6.83, 12.13], [-1.93, 6.82, 13.15], [-3.46, 9.36, 13.15], [0.0, 10.78, 14.13], [-2.7, 8.09, 14.13], [-3.97, 7.33, 15.11], [-1.42, 8.85, 15.11], [-1.42, 6.15, 16.12], [-3.97, 10.02, 16.12], [0.0, 8.09, 17.1], [-2.7, 10.78, 17.1], [-3.46, 6.66, 18.08], [-1.93, 9.51, 18.08], [-4.63, 9.51, 19.1], [-0.76, 6.66, 19.1], [-2.7, 8.09, 20.08], [0.0, 10.78, 20.08], [-1.27, 10.02, 21.06], [-4.12, 6.15, 21.06], [-4.13, 8.84, 22.11], [-1.24, 7.32, 22.06], [-2.72, 10.78, 23.07], [-0.01, 8.09, 23.06], [-0.82, 9.35, 24.02], [-4.6, 6.82, 24.07], [-1.84, 6.77, 24.94], [-3.53, 9.37, 25.12], [-0.03, 10.74, 26.0], [-2.67, 8.01, 25.93], [-3.81, 7.12, 26.95], [-1.45, 8.74, 26.95], [-4.56, 15.0, 7.25], [-6.23, 6.58, 7.25], [-2.7, 13.48, 8.22], [-5.4, 10.79, 8.24], [-6.68, 9.93, 9.16], [-4.1, 11.63, 9.16], [-4.12, 14.27, 10.18], [-6.66, 7.3, 10.18], [-8.09, 10.78, 11.15], [-5.39, 8.09, 11.14], [-6.15, 9.35, 12.13], [-4.63, 12.22, 12.13], [-1.93, 12.21, 13.15], [-8.85, 9.36, 13.15], [-5.39, 10.78, 14.13], [-2.7, 13.48, 14.13], [-3.97, 12.72, 15.11], [-6.82, 8.85, 15.11], [-1.42, 11.54, 16.12], [-9.36, 10.02, 16.12], [-5.39, 8.09, 17.1], [-8.09, 10.78, 17.1], [-3.46, 12.06, 18.08], [-7.33, 9.51, 18.08], [-4.63, 14.9, 19.1], [-6.15, 6.66, 19.1], [-2.7, 13.48, 20.08], [-5.39, 10.78, 20.08], [-6.66, 10.02, 21.06], [-4.12, 11.54, 21.06], [-4.13, 14.23, 22.1], [-6.65, 7.33, 22.11], [-8.08, 10.77, 23.06], [-5.4, 8.09, 23.1], [-6.17, 9.36, 24.06], [-4.62, 12.2, 24.06], [-1.86, 12.19, 25.05], [-8.94, 9.37, 25.04], [-5.42, 10.8, 26.06], [-2.71, 13.48, 25.98], [-3.9, 12.66, 26.98], [-6.92, 8.91, 26.98], [0.83, 4.21, 7.25], [-6.23, 11.97, 7.25], [2.69, 2.7, 8.22], [5.39, 5.39, 8.24], [4.1, 4.54, 9.16], [-9.5, 11.63, 9.16], [1.27, 3.49, 10.18], [-6.66, 12.69, 10.18], [2.69, 5.39, 11.15], [-5.39, 13.48, 11.14], [-6.15, 14.74, 12.13], [0.76, 1.44, 12.13], [-7.33, 12.21, 13.15], [1.93, 3.97, 13.15], [5.39, 5.39, 14.13], [2.7, 2.7, 14.13], [1.42, 1.93, 15.11], [-6.82, 14.24, 15.11], [-6.82, 11.54, 16.12], [1.42, 4.63, 16.12], [-5.39, 13.48, 17.1], [2.7, 5.39, 17.1], [-8.85, 12.06, 18.08], [3.46, 4.12, 18.08], [0.76, 4.12, 19.1], [-6.15, 12.06, 19.1], [2.7, 2.7, 20.08], [5.39, 5.39, 20.08], [4.12, 4.63, 21.06], [-9.51, 11.54, 21.06], [1.22, 3.47, 22.02], [-6.65, 12.71, 22.09], [2.7, 5.38, 22.98], [-5.39, 13.47, 23.08], [-6.2, 14.73, 24.04], [0.81, 1.42, 23.98], [-7.28, 12.19, 25.08], [1.78, 3.98, 24.82], [0.01, 0.05, 25.96], [2.62, 2.77, 25.85], [1.37, 2.07, 26.86], [-7.07, 14.5, 26.84], [0.83, 9.61, 7.25], [-0.84, 1.18, 7.25], [2.69, 8.09, 8.22], [-0.0, 5.39, 8.24], [-1.29, 4.54, 9.16], [1.29, 6.24, 9.16], [1.27, 8.88, 10.18], [-1.27, 1.9, 10.18], [-2.7, 5.39, 11.15], [-0.0, 2.7, 11.14], [-0.76, 3.95, 12.13], [0.76, 6.83, 12.13], [3.46, 6.82, 13.15], [-3.46, 3.97, 13.15], [0.0, 5.39, 14.13], [2.7, 8.09, 14.13], [1.42, 7.33, 15.11], [-1.42, 3.46, 15.11], [3.97, 6.15, 16.12], [-3.97, 4.63, 16.12], [0.0, 2.7, 17.1], [-2.7, 5.39, 17.1], [1.93, 6.66, 18.08], [-1.93, 4.12, 18.08], [0.76, 9.51, 19.1], [-0.76, 1.27, 19.1], [2.7, 8.09, 20.08], [0.0, 5.39, 20.08], [-1.27, 4.63, 21.06], [1.27, 6.15, 21.06], [1.24, 8.85, 22.06], [-1.24, 1.92, 22.02], [-2.72, 5.39, 23.02], [-0.0, 2.69, 23.03], [-0.86, 3.93, 23.99], [0.82, 6.84, 24.03], [3.55, 6.75, 24.88], [-3.59, 3.97, 24.96], [-0.03, 5.33, 25.92], [-2.73, 2.63, 25.79], [1.54, 7.17, 26.84], [-1.55, 3.38, 26.83], [-4.64, 11.68, 40.86], [-4.12, 13.86, 39.71], [-6.57, 13.62, 39.16], [-3.3, 13.05, 37.56], [-7.24, 14.29, 36.7], [-4.88, 14.63, 35.8], [-4.42, 11.48, 34.43], [-4.11, 13.85, 33.55], [-6.45, 13.48, 32.64], [-3.44, 13.21, 31.07], [-7.27, 14.29, 30.46], [-5.07, 14.83, 29.33], [-1.04, 8.09, 40.86], [-0.52, 10.26, 39.71], [-2.98, 10.02, 39.16], [0.3, 9.45, 37.56], [-3.65, 10.69, 36.7], [-1.29, 11.03, 35.8], [-0.84, 7.89, 34.43], [-0.5, 10.26, 33.54], [-2.84, 9.9, 32.62], [0.14, 9.66, 31.09], [-3.66, 10.77, 30.47], [-1.49, 11.28, 29.3], [2.55, 4.49, 40.86], [3.07, 6.67, 39.71], [0.62, 6.43, 39.16], [3.89, 5.86, 37.56], [-0.05, 7.1, 36.7], [2.31, 7.44, 35.8], [2.76, 4.28, 34.44], [3.11, 6.64, 33.56], [0.77, 6.29, 32.64], [3.85, 5.91, 31.11], [-0.11, 7.2, 30.54], [2.1, 7.67, 29.56], [-7.33, 8.99, 40.86], [-6.81, 11.16, 39.71], [-9.27, 10.92, 39.16], [-5.99, 10.35, 37.56], [-9.94, 11.59, 36.7], [-7.58, 11.93, 35.8], [-7.14, 8.78, 34.44], [-6.78, 11.14, 33.56], [-9.12, 10.8, 32.63], [-6.1, 10.49, 31.14], [-9.92, 11.64, 30.46], [-7.68, 12.06, 29.32], [-3.74, 5.39, 40.86], [-3.22, 7.57, 39.71], [-5.67, 7.33, 39.16], [-2.4, 6.75, 37.56], [-6.34, 8.0, 36.7], [-3.98, 8.34, 35.8], [-3.52, 5.19, 34.42], [-3.2, 7.56, 33.55], [-5.54, 7.21, 32.64], [-2.54, 6.92, 31.07], [-6.4, 8.05, 30.5], [-4.25, 8.6, 29.41], [-0.14, 1.8, 40.86], [0.37, 3.97, 39.71], [-2.08, 3.73, 39.16], [1.19, 3.16, 37.56], [-2.75, 4.4, 36.7], [-0.39, 4.74, 35.8], [0.07, 1.59, 34.44], [0.4, 3.95, 33.54], [-1.94, 3.58, 32.63], [1.09, 3.28, 31.08], [-2.78, 4.49, 30.51], [-0.58, 5.0, 29.42]], "largest_force_eV_per_A": 0.042}, "run_times": ["structure search with the learned potential PET-MAD and D3 (240 atoms): 607 s on 16 vCPUs (AMD EPYC).", "r²SCAN+rVV10 potentials and edges of a bulk crystal in our DFT code (12 atoms): 10 s on 16 vCPUs (Intel Xeon).", "HSE06 band edges of a bulk crystal in our DFT code (12 atoms): 11 s on 16 vCPUs (AMD EPYC).", "r²SCAN+rVV10 relaxation of a slab in our DFT code, 3 runs (72 to 240 atoms): 110 to 2,033 s each on 16 vCPUs (AMD EPYC, Intel Xeon).", "r²SCAN+rVV10 single point of a slab in our DFT code, 3 runs (72 to 240 atoms): 57 to 1,189 s each on 16 vCPUs (AMD EPYC, Intel Xeon)."]}